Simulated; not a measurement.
{"reaction": "Rh(EtCp) + HI → RhH(EtCp)I", "what": "Oxidative addition in the gas: the metal inserts into the I–H bond of HI.", "abbreviations": {"EtCp": "ethylcyclopentadienyl, C7H9"}, "about": "One reaction of two uncharged molecules in the gas. The first is a precursor for atomic layer or chemical vapour deposition, a fragment of one or the product of its earlier exchanges, and the other a co-reactant, etchant, by-product or radical that it may meet. Such reactions run where doses overlap, and are only analogues of those on a surface. The reaction was listed by rule, so the same pair may react faster in another way, and its molecules may never have been made. Each is taken as a monomer, though some, such as BH3 and many of Al's, dimerise. Formulas show which atoms are joined, and no multiple bonds.", "method": {"program": "PySCF 2.15.1, in Gaussian basis sets with density fitting. Elements beyond Kr have scalar-relativistic core potentials, and lighter ones no relativity.", "search": "The learned potential OrbMol-v2 searched each molecule's shapes, conformers and spins. It sought the path from random guesses with the bonds half made, and by drawing the free molecules together, and followed each saddle down on both sides. Isomers of one complex are taken to interconvert freely.", "structures": "The lowest few forms of each molecule and the lowest path's saddles were relaxed in ωB97X-D3(BJ), in def2-TZVP with def2-SVP on C and H. So were that path's intermediates, and the reactants' complex and the deepest one where the potential binds them by over 34 kJ/mol, in one whole spin. That functional also gave the harmonic vibrations (by finite differences), the dipoles, the Mayer bond orders and the Hirshfeld charges, whose free atoms are spherical, spin-restricted Hartree–Fock ones.", "energies": "Single points on those structures in def2-TZVPD, with no counterpoise correction. ωB97M-V is the main method, and each molecule has the spin that is lowest in it. Open shells are unrestricted, and so is a singlet saddle, pair's complex or molecule with a partly filled d shell, where ωB97X-D3(BJ) finds that lower. Those states were tested for stability only in that functional, from which the others start. The d⁰ molecules of Cr, Ru and Os were tested too, unless a doubt says otherwise, but are taken as open shells only where all four functionals prefer that by 8 kJ/mol or more, since exact exchange favours it. Other singlet molecules are restricted and untested. r²SCAN has no exact exchange, and usually puts barriers too low. Spin–orbit coupling is left out, but for the levels of free O, OH and halogen atoms, which are from separate first-order PBE0 runs in our DFT code.", "CCSD(T)": "On restricted Hartree–Fock orbitals with a frozen core, in def2-TZVPP, plus MP2's change on going to def2-QZVPP. It isn't extrapolated to a complete basis. Transition metals' outer s and p shells, and the d shells of Ga to Br and In to I, are correlated in these valence bases with no counterpoise correction, which overbinds their saddles and complexes (by up to 26 kJ/mol, or 39%, in a few tests in MP2).", "thermal_terms": "Ideal gases at 1 bar, of rigid rotors with unscaled harmonic vibrations, each in one conformer. The entropy of modes under about 100 cm⁻¹ is damped by Grimme's formula. All the methods share these terms.", "rates": "Transition-state theory from the free reactants over each saddle, with Eckart's tunnelling. That is in series with their meeting, as hard spheres 5 Å across, and with the products' parting, by detailed balance with such a meeting (or for a single product, with its falling apart at kT/h). They're forward rates, in the limit of high pressure, with any complex in a steady state. An error of 10 kJ/mol changes one eightfold at 300 °C. The shared entropies' error can be tenfold too, and isn't in the spread."}, "known_errors": ["Against measurements on small molecules, ωB97M-V missed three of our five marks. Its reaction enthalpies are off by 7 kJ/mol on average (8%) in 27 cases with no transition metal, which passed, and by 20 (24%) in 14 with one, which missed. Its 16 rates of abstraction are off threefold on average, which passed. Its 12 other rates are off twentyfold, and their changes between like cases by 106%, which missed. The worst are its only two of transition metals: Ti(NMe2)4 with NH3 is ten million times too slow, for no known reason, and Fe(CO)4 with H2, which changes spin, 20,000 times too fast. Its 20 activation energies are off by 7 kJ/mol (42%), which missed. In that order CCSD(T), which lacks that Ti case, is off by 6%, 16%, elevenfold, eightfold and 21%. Four more cases have no calculated rate. Nearly all the rates are of silanes and germanes, and none is of Mo, W, Ru, Rh or Ir, nor of an exchange between centres, a silylation, an addition to an oxo or a transfer of O.", "In 47 random cases with a rate, most of them small, a separate search from other random starts gave one over ten times higher in 1 (2%), by 300,000 times, and over ten times lower in 2.", "DFT refines only the potential's lowest saddle for a stage, unless that fails. "], "molecules": {"Rh(EtCp)": {"spin": "triplet", "other_spins_over_it_kJ_mol": {"singlet, as one determinant that mixes spins (⟨S²⟩ is 1.00 in ωB97M-V), so the pure spin's gap can be twice this": {"ωB97M-V": 26.9, "PW6B95-D3(BJ)": 24.5, "PBE0-D3(BJ)": 25.5, "r²SCAN-D4": 23.7}}, "charges_e": ["Rh +0.23"], "dipole_D": 1.5, "symmetry_number": 1}, "HI": {"spin": "singlet", "reacting_bonds": ["I–H 1.61 Å, order 0.99"], "charges_e": ["I -0.06"], "dipole_D": 0.51, "symmetry_number": 1}, "RhH(EtCp)I": {"spin": "singlet", "reacting_bonds": ["Rh–I 2.54 Å, order 0.97", "Rh–H 1.56 Å, order 0.90"], "charges_e": ["Rh +0.26"], "dipole_D": 6.14, "symmetry_number": 1}}, "the_parted_bond_in_the_product": "I–H 2.86 Å, order 0.03", "reaction_enthalpy_at_298_K_kJ_mol": {"ωB97M-V": -224.3, "PW6B95-D3(BJ)": -235.4, "PBE0-D3(BJ)": -244.5, "r²SCAN-D4": -281.3, "CCSD(T)": -270.8, "range": "57.0 kJ/mol, 23% of their mean size", "signs": "agree"}, "of_which_zero_point_kJ_mol": 12.7, "reaction_entropy_at_298_K_J_mol_K": -163.5, "ωB97M-V_reaction_free_energy_at_1_bar_kJ_mol": {"100 °C": -162.8, "200 °C": -145.7, "300 °C": -128.7, "400 °C": -111.6}, "paths": [{"whole_spin": "singlet", "tries": 88, "path": "The lowest found. A lower one may exist.", "stages": [{"no_barrier": "On the potential the free reactants can fall together into the product with no barrier. ωB97X-D3(BJ) single points at 26 places on that approach, from +48 to -247 kJ/mol over those molecules in their lowest spins, show none over 4 kJ/mol, though one between two of them wouldn't show, and that functional and basis tend to bind more than ωB97M-V does."}]}, {"whole_spin": "triplet", "tries": 208, "path": "The lowest found. A lower one may exist.", "stages": [{"saddle_between": "the reactants' complex and the product, by descents on the potential, whose saddle is like this one", "imaginary_mode_cm-1": "519i", "enthalpy_over_the_free_reactants_at_298_K_kJ_mol": {"ωB97M-V": -62.9, "PW6B95-D3(BJ)": -67.8, "PBE0-D3(BJ)": -74.0, "r²SCAN-D4": -86.7, "range": "23.8 kJ/mol, 33% of their mean size", "signs": "agree"}, "of_which_zero_point_kJ_mol": 2.0, "entropy_at_298_K_J_mol_K": -134.1, "parting": ["I–H 1.63 Å, order 0.90"], "forming": ["Rh–I 2.66 Å, order 0.52", "Rh–H 2.56 Å, order 0.07"], "charge_on_the_first_reactants_atoms_e": -0.15, "spin_on_them": 1.89, "structure_Å": "Rh 0.00 0.00 0.00; C -3.54 0.73 -1.19; H -4.02 0.08 -0.44; H -4.32 1.10 -1.87; H -2.84 0.11 -1.77; C -2.80 1.89 -0.52; H -2.35 2.54 -1.29; H -3.53 2.52 0.02; C -1.72 1.47 0.44; C -1.77 0.37 1.37; H -2.60 -0.32 1.50; C -0.56 0.37 2.13; H -0.31 -0.32 2.94; C 0.25 1.46 1.68; H 1.22 1.76 2.08; C -0.47 2.13 0.64; H -0.14 3.02 0.10; I 0.15 -1.11 -2.41; H -0.67 -2.06 -1.37"}], "lowest_complexes_found": [{"what": "the reactants' complex", "enthalpy_over_the_free_reactants_at_298_K_kJ_mol": {"ωB97M-V": -72.8, "PW6B95-D3(BJ)": -77.6, "PBE0-D3(BJ)": -85.4, "r²SCAN-D4": -98.6, "range": "25.8 kJ/mol, 31% of their mean size", "signs": "agree"}, "entropy_at_298_K_J_mol_K": -129.4, "parting": ["I–H 1.62 Å, order 0.94"], "forming": ["Rh–I 2.59 Å, order 0.57", "Rh–H 3.47 Å, order 0.02"], "charge_on_the_first_reactants_atoms_e": -0.14, "spin_on_them": 1.92}]}], "rates": {"whole_spin": "singlet", "no_saddle": "The methods enter only by the reaction's free energy, so their agreement says nothing of the rate's error.", "°C": [100, 200, 300, 400], "log10_rate_constant_cm3_per_molecule_and_s": {"hard spheres": [-9.6, -9.5, -9.5, -9.5]}, "ωB97M-V_log10_chance_per_collision": [0.0, 0.0, 0.0, 0.0], "ωB97M-V_limited_at_300_°C_by": "the reactants' meeting, so this is only a ceiling, and the need to line up can make the real rate far lower"}, "doubts": ["A single product has to lose its energy in collisions, so at a reactor's low pressure the rate can be far lower, or the product may fall apart in another way.", "Some of these results are doubtful; see the notes after them."], "notes_on_the_results": {"doubts": ["The rate is the singlet path's, which the reactants in their lowest spins can reach only by a change of spin. That crossing wasn't calculated, and can make it far slower."]}, "run_times": ["search over shapes, conformers and spins, with the learned potential OrbMol-v2, 3 runs (2 to 19 atoms): 7 to 145 s each on 4 vCPUs (AMD EPYC, Intel Xeon).", "ωB97X-D3(BJ) relaxations and vibrations, and single points in four functionals, in PySCF, 2 runs (17 to 19 atoms): 2,068 to 2,721 s each on 16 vCPUs (AMD EPYC).", "ωB97X-D3(BJ) relaxations and vibrations, and single points in four functionals, in PySCF (2 atoms): 11 s on 4 vCPUs (AMD EPYC).", "search for a reaction's path, with the learned potential OrbMol-v2, 3 runs (19 atoms): 454 to 551 s each on 16 vCPUs (AMD EPYC).", "ωB97X-D3(BJ) single points along a path, in PySCF (19 atoms): 1,794 s on 8 vCPUs (Intel Xeon).", "ωB97X-D3(BJ) saddle search and vibrations, and single points in four functionals, in PySCF (19 atoms): 2,217 s on 8 vCPUs (AMD EPYC).", "ωB97X-D3(BJ) relaxation of a complex, its vibrations, and single points in four functionals, in PySCF (19 atoms): 3,311 s on 8 vCPUs (AMD EPYC).", "CCSD(T) in a triple-zeta basis, and MP2 in that and a quadruple-zeta one, in PySCF, 2 runs (17 to 19 atoms): 10,785 to 18,105 s each on 32 vCPUs (AMD EPYC).", "CCSD(T) in a triple-zeta basis, and MP2 in that and a quadruple-zeta one, in PySCF (2 atoms): 5 s on 4 vCPUs (AMD EPYC)."]}